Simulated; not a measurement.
{"series": "Adsorption of AcOH on H-ended (100) faces", "what_changes": "the semiconductor", "about": "These values are gathered from the members' own records, and the series may have further members that aren't given here. A pair of members is compared in the methods that have both. The methods disagree on it if two put it in opposite orders, each by more than any stated margin, and it's otherwise too close to tell if one is within that margin. Signs are counted likewise. A percentage is null where the mean size is within the margin. Agreement between methods doesn't show that they're right.", "quantities": [{"quantity": "adsorption energy, in eV", "methods_and_checks": ["Plane-wave PAW DFT, with one adsorbate in a periodic slab's cell. A learned potential proposed the poses, r²SCAN+rVV10 relaxed the best, and the other functionals took its lowest structure, which they relaxed again on metals and left as it was elsewhere, so another form may be lower in them. Each value is for the lowest structure found in which the adsorbate stays whole, counted from the clean slab and the free adsorbate, and is negative for binding. A member that reacted in every start, or in effect in its lowest structure, is missing. Reactions weren't searched for and no barrier was calculated, so a member with no remark on a lower product may be only metastable too. Members can also differ in their cell, as each one's coverage shows, and unlike surfaces in their slab's thickness and in how fully they're ended."], "members": [{"member": "diamond(100)-(2×1), with one H on each dimer atom", "note": "1.0 per nm²; no bond to the surface; its class is unchecked against measurements", "r²SCAN+rVV10": -0.31, "rev-vdW-DF2": -0.25, "RPBE-D3": -0.27, "HSE06-D3": -0.27, "ωB97M-V": -0.34}, {"member": "Si(100)-(2×1), with one H on each dimer atom", "note": "0.8 per nm²; no bond to the surface; the search also met a lower product of a reaction, at -0.67 eV in r²SCAN+rVV10; its class is unchecked against measurements", "r²SCAN+rVV10": -0.36, "rev-vdW-DF2": -0.32, "RPBE-D3": -0.26, "HSE06-D3": -0.36, "ωB97M-V": -0.44}, {"member": "Si₀.₅Ge₀.₅(100)-(2×1), with one H on each dimer atom", "note": "0.8 per nm²; no bond to the surface; the search also met a lower product of a reaction, at -1.12 eV in r²SCAN+rVV10; its class is unchecked against measurements", "r²SCAN+rVV10": -0.38, "rev-vdW-DF2": -0.32, "RPBE-D3": -0.28, "HSE06-D3": -0.38, "ωB97M-V": -0.44}, {"member": "Ge(100)-(2×1), with one H on each dimer atom", "note": "0.8 per nm²; no bond to the surface; its class is unchecked against measurements", "r²SCAN+rVV10": -0.38, "rev-vdW-DF2": -0.32, "RPBE-D3": -0.29, "HSE06-D3": -0.39, "ωB97M-V": -0.44}, {"member": "GaAs(100)-(2×2), ending in As dimers with one H each", "note": "0.8 per nm²; no bond to the surface; its class is unchecked against measurements", "r²SCAN+rVV10": -0.57, "rev-vdW-DF2": -0.48, "RPBE-D3": -0.47, "HSE06-D3": -0.62, "ωB97M-V": -0.61}, {"member": "InP(100)-(2×2), ending in P dimers with one H each", "note": "0.7 per nm²; no bond to the surface; its class is unchecked against measurements", "r²SCAN+rVV10": -0.76, "rev-vdW-DF2": -0.66, "RPBE-D3": -0.64, "HSE06-D3": -0.78, "ωB97M-V": -0.76}], "agreement": {"margin": 0.05, "all methods": {"on_each_member's_sign": {"agree": 6, "disagree": 0}, "on_each_pair's_order": {"agree": 9, "disagree": 0, "too_close_to_tell": 6}}, "rev-vdW-DF2 against r²SCAN+rVV10": {"on_each_member's_sign": {"agree": 6, "disagree": 0}, "on_each_pair's_order": {"agree": 11, "disagree": 0, "too_close_to_tell": 4}, "mean_difference": 0.0683, "mean_absolute_difference_as_percent_of_the_mean_size": 14.9, "mean_absolute_difference_in_changes_between_members_as_percent_of_their_mean_size": 13.5}, "RPBE-D3 against r²SCAN+rVV10": {"on_each_member's_sign": {"agree": 6, "disagree": 0}, "on_each_pair's_order": {"agree": 9, "disagree": 0, "too_close_to_tell": 6}, "mean_difference": 0.0917, "mean_absolute_difference_as_percent_of_the_mean_size": 19.9, "mean_absolute_difference_in_changes_between_members_as_percent_of_their_mean_size": 14.9}, "HSE06-D3 against r²SCAN+rVV10": {"on_each_member's_sign": {"agree": 6, "disagree": 0}, "on_each_pair's_order": {"agree": 11, "disagree": 0, "too_close_to_tell": 4}, "mean_difference": -0.00667, "mean_absolute_difference_as_percent_of_the_mean_size": 4.3, "mean_absolute_difference_in_changes_between_members_as_percent_of_their_mean_size": 18.1}, "ωB97M-V against r²SCAN+rVV10": {"on_each_member's_sign": {"agree": 6, "disagree": 0}, "on_each_pair's_order": {"agree": 11, "disagree": 0, "too_close_to_tell": 4}, "mean_difference": -0.045, "mean_absolute_difference_as_percent_of_the_mean_size": 9.8, "mean_absolute_difference_in_changes_between_members_as_percent_of_their_mean_size": 17.7}}}]}